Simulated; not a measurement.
{"formula": "VMo11", "space_group": "Immm", "property": "plasma frequency and Fermi velocity", "method": {"name": "r²SCAN", "program": "The DFT code and BoltzTraP2 26.3.1", "known_error": "In our tests on 28 metals, its plasma frequencies missed the measured ones by 13% in the median and were mostly too high, most of all in the magnets Fe and FeSn, at 1.7 and 2.6 times the measured."}, "notes": ["The sums over the Fermi surface are at 300 K, without spin–orbit coupling. The plasma frequency is Drude's, unscreened. All electrons are taken to have one mean free path λ, which isn't calculated. Correlations that make electrons heavier are left out."], "caution": "Some of these results are doubtful; see the notes after them.", "values": {"plasma_frequency_eV": 6.83, "rms_fermi_velocity_1e5_m_per_s": 7.33, "resistivity_times_mean_free_path_1e-16_ohm_m2": 8.44, "lowest_plasma_frequency_eV": 6.59, "highest_plasma_frequency_eV": 6.99, "resistivity_times_mean_free_path_along_best_axis_1e-16_ohm_m2": 8.12, "resistivity_times_mean_free_path_along_worst_axis_1e-16_ohm_m2": 8.87}, "structure": {"cell": {"a": 4.436, "b": 6.277, "c": 13.305}, "sites": [["V", "2a", 0, 0, 0], ["Mo", "2d", 0.5, 0, 0.5], ["Mo", "4h", 0, 0.2521, 0.5], ["Mo", "4i", 0, 0, 0.3333], ["Mo", "4j", 0.5, 0, 0.1656], ["Mo", "8l", 0, 0.2488, 0.1658]], "relaxed_in": "r²SCAN", "starting_structure": "a guess, made by putting other elements into another crystal's structure, and relaxing or resizing it with learned potentials"}, "ground_state": {"method": "r²SCAN", "program": "dft", "energy_above_hull_meV_per_atom": 0, "magnetic_order": "none"}, "notes_on_the_results": {"notes": ["The plasma frequency is 6.99 eV along a, 6.90 along b and 6.59 along c, with a root mean square of 6.83. On their own k-mesh, these sums have 0.51 states per eV and atom at the Fermi level.", "The resistivity times λ is 8.12 × 10⁻¹⁶ Ω m² along a, 8.36 along b and 8.87 along c, with a harmonic mean of 8.44.", "These figures aren't quite converged: between the two densest k-meshes that were used, the lowest, the middle and the highest plasma frequency differ by 0.32, 0.31 and 0.26 eV, and their root mean square by 4%.", "A check of the slopes at some points suggests that the interpolation makes the plasma frequency about 6% too low."]}, "run_times": {"this_property": ["r²SCAN single point with band energies, 24 runs (12 atoms, 243 k-points): from 8 s (bands at 77 k-points) to 36 s (bands at 978 k-points) on 16 vCPUs (AMD EPYC), summing to 11 min.", "BoltzTraP2, band interpolation and Boltzmann transport, 4 runs (12 atoms): from 12 s (11 bands, 77 irreducible k-points) to 22 s (12 bands, 454 irreducible k-points) on 4 vCPUs (Intel Xeon), summing to 72 s.", "BoltzTraP2, band interpolation and Boltzmann transport, 2 runs (12 atoms, 12 bands): 36 s (3,306 irreducible k-points) and 8.8 min (9,786 irreducible k-points) on 32 vCPUs (AMD EPYC).", "Together these used 7.9 vCPU-hours."]}}